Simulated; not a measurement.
{"formula": "Fr2RbZrOF5", "space_group": "I4mm", "property": "band gap", "method": {"name": "HSE06, without phonons or spin–orbit coupling, but for the values that name the coupling", "program": "dft", "known_error": "In our tests on crystals other than halides to which it gave 4 to 6 eV, HSE06 missed 14 measured band gaps by 0.4 eV on average, nearly always too narrow, and 28 edges of absorption by as much, either way."}, "notes": ["The change that spin–orbit coupling makes to the gap is from HSE06 made self-consistent with it.", "Coordinates of k are in the reciprocal axes of the conventional cell.", "The remaining notes are on the crystal's structure and ground state.", "Nearly all the compounds of Fr from which the hull is built are copies of like elements' compounds, so a missing competing phase is likelier than usual."], "values": {"band_gap_eV": 5.97, "gap_type": "indirect, but nearly direct", "valence_top_at": "zone-boundary point k = (0, 0, 1)", "conduction_bottom_at": "Γ", "least_direct_gap_eV": 5.99, "least_direct_gap_at": "Γ", "band_gap_with_spin_orbit_eV": 5.93, "least_direct_gap_with_spin_orbit_eV": 5.95}, "structure": {"cell": {"a": 6.741, "c": 9.611}, "sites": [["Fr", "4b", 0, 0.5, 0], ["Rb", "2a", 0, 0, 0.244], ["Zr", "2a", 0, 0, 0.7612], ["O", "2a", 0, 0, 0.9551], ["F", "2a", 0, 0, 0.5308], ["F", "8c", 0.216, 0.216, 0.7368]], "relaxed_in": "r²SCAN", "starting_structure": "a guess, made by putting other elements into another crystal's structure, with its cell estimated from like compounds, by learned potentials and a fit to DFT's volumes"}, "ground_state": {"method": "r²SCAN", "program": "dft", "energy_above_hull_meV_per_atom": 0, "band_gap_eV": 5.12, "band_gap_with_spin_orbit_eV": 5.1, "magnetic_order": "none"}, "run_times": {"this_property": ["HSE06 single point with band energies (10 atoms, 3×3×3 k-mesh, bands at 4 k-points): 9 s on 16 vCPUs (AMD EPYC).", "HSE06 single point (10 atoms, 16 k-points): 9 s on 16 vCPUs (Intel Xeon).", "HSE06+SOC single point (10 atoms, 16 k-points): 75 s on 16 vCPUs (AMD EPYC).", "Together these used 25 vCPU-minutes."]}}